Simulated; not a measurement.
{"material": "I4/mcm RbN₃(100) on C2/c Nb₂O₅(001)", "family": "junctions of semiconductors and insulators", "design": {"substrate": "Nb2O5", "film": "RbN3", "fit": 1}, "method": "One abrupt interface between two stoichiometric slabs in vacuum, at 0 K, with the film strained to the substrate. Indices are on the axes of each space group's standard setting. Each crystal was relaxed beforehand in r²SCAN+rVV10 in VASP. The learned potential PET-MAD ranked its faces and endings, and with D3 chose the arrangement, and but for magnetic metals and some other magnets set the film's thinning and inner displacements and each slab's far face, which DFT holds as they are. r²SCAN+rVV10 in our DFT code (PAW, 480 eV, dipole correction) relaxed up to 6 Å on each side of the interface, and the same atoms of each slab alone, for up to three pairs of endings. The values are those of the pair with the highest work of separation less the cost of its two cuts, which is the potential's less what the bare slabs gain in DFT. Band edges are those of the unstrained bulk crystals in HSE06, plus any spin–orbit shift from r²SCAN in VASP, lined up by the atoms' potentials in each slab's middle, and followed to the interface along any field there.", "check_against_measurements": {"summary": "The valence offsets were compared with published measurements on 103 pairs, whatever face was measured, and the conduction offsets on 40, many of them derived from measured gaps. They were 0.91 and 0.93 eV off (root mean square). Half of the valence offsets were within 0.38 eV, but 19 missed by over 1 eV, and the worst by 3.9 eV. Sorted afterwards, those with a face that is said to be made neutral by a partly filled plane, or with a warning of a field, did no better than predicting no change, and those with a gap of over 6 eV were about 1.2 eV off. The work and the dipole are unchecked. About a fifth of the library was added after this comparison: most of its magnets, ordered alloys and semimetals, every crystal of over 24 atoms, and those with Pr, Nd or a noble gas.", "properties": {"valence offset": {"bar": "missed, with a mean error in a change of 0.92 eV, against a bar of 0.35 and 1.76 for predicting no change", "least_change_taken_as_resolved": "0.95 eV"}, "conduction offset": {"bar": "missed, with a mean error in a change of 0.70 eV, against a bar of 0.35 and 1.42 for predicting no change", "least_change_taken_as_resolved": "0.95 eV"}}}, "known_limit": "Our DFT code often warns that a k-mesh, which is shifted off Γ, lacks the crystal's symmetry. For 107 bulk crystals with that warning, the HSE06 gaps were within 0.1 eV of VASP's. Its effect on the slabs is untested.", "warnings": ["Nothing tests how far the two crystals would react in time, or whether this interface could be grown. Other faces, endings or oxygen contents can give very different values."], "caution": "Some of these results are doubtful; see the notes after them.", "substrate": {"formula": "Nb2O5", "space_group": "C2/c", "lattice_lengths_A": [12.77, 4.868, 5.545], "face": "(001)", "cells_in_the_ending": 1, "outer_planes_before_relaxing": "O, O at 0.9 Å, Nb₂O at 1.5 Å, O at 2.2 Å", "on_the_relaxed_bare_face": "each element's outermost atom lies at a depth of 0.0 Å for O and 1.4 Å for Nb", "hse06_gap_eV": 4.11, "r2scan_rvv10_gap_without_spin_orbit_coupling_eV": 3.09, "spin_orbit_coupling_included": true, "bare_ionisation_energy_eV": 8.95, "bare_electron_affinity_eV": 4.84}, "film": {"formula": "RbN3", "space_group": "I4/mcm", "lattice_lengths_A": [6.255, 6.255, 7.357], "face": "(100)", "cells_in_the_ending": 1, "outer_planes_before_relaxing": "N₂, Rb₂N₂ at 0.8 Å, N₂ at 1.7 Å", "on_the_relaxed_bare_face": "each element's outermost atom lies at a depth of 0.0 Å for N and 0.7 Å for Rb", "note": "The lattice lengths are the unstrained crystal's, and the bare levels the strained film's.", "hse06_gap_eV": 5.56, "r2scan_rvv10_gap_without_spin_orbit_coupling_eV": 4.67, "spin_orbit_coupling_included": true, "bare_ionisation_energy_eV": 5.94, "bare_electron_affinity_eV": 0.38}, "fit": "2 cells of RbN₃(100) on 3 of Nb₂O₅(001), with [011] along [1-30], in 93.2 Å² and 243 atoms; the film is strained by +2.1% and −0.8% in the plane and +0.8% along its normal", "values": {"valence_offset_eV": 0.99, "conduction_offset_eV": 2.45, "work_of_separation_J_per_m2": 0.69, "shortest_distance_across_A": 2.22, "interface_dipole_eV": -2.02, "alignment": "staggered (type II), with the lower conduction edge in Nb₂O₅ and the higher valence edge in RbN₃"}, "standard_errors": {}, "definitions": {"valence_offset_eV": "The film's valence edge less the substrate's.", "conduction_offset_eV": "The film's conduction edge less the substrate's.", "work_of_separation_J_per_m2": "The energy to part the interface into two relaxed slabs, with the film still strained.", "shortest_distance_across_A": "The shortest distance between an atom of the substrate and one of the film.", "interface_dipole_eV": "How far joining raises the film's levels against the substrate's, from where a common vacuum level puts them."}, "search": ["the learned potential PET-MAD, with D3's dispersion, relaxed 32 placings, and has a work of separation of 0.71 J/m² for this one", "Nb₂O₅ ends, before relaxing and in one cell of its face, in O, O at 0.9 Å, Nb₂O at 1.5 Å, O at 2.2 Å", "RbN₃ ends, before relaxing and in one cell of its face, in N₂, Rb₂N₂ at 0.8 Å, N₂ at 1.7 Å"], "other_endings": [], "bonding": "shortest distance across 2.22 Å (N–Nb, the film's atom first); contacts within 1.17 times their covalent radii and 0.7 Å of both atoms' shortest: N–Nb 3.2 per nm² at 2.22–2.33 Å, Rb–O 7.5 per nm² at 2.58–3.23 Å", "structure": {"cell_A": [[-7.302, -6.385, 0.0], [7.302, -6.385, 0.0], [0.0, 0.0, 51.2]], "symbols": "O O Nb O Nb O O O O Nb O Nb O O O O Nb O Nb O O O O Nb O Nb O O O O Nb O Nb O O O O Nb O Nb O O O O Nb O Nb O O O O Nb O Nb O O O O Nb O Nb O O O O Nb O Nb O O O O Nb O Nb O O O O Nb O Nb O O O O Nb O Nb O O O O Nb O Nb O O O O Nb O Nb O O O O Nb O Nb O O O O Nb O Nb O O O O Nb O Nb O O O O Nb O Nb O O O O Nb O Nb O O O O Nb O Nb O O N N Rb Rb N N N N N N Rb Rb N N N N N N Rb Rb N N N N N N Rb Rb N N N N N N Rb Rb N N N N N N Rb Rb N N N N N N Rb Rb N N N N N N Rb Rb N N N N N N Rb Rb N N N N N N Rb Rb N N N N N N Rb Rb N N N N N N Rb Rb N N N N", "substrate_atoms": 147, "positions_from_the_learned_potential_A": [[2.24, -6.06, 6.82], [-0.16, -4.96, 7.77], [1.3, -6.31, 8.22], [-1.6, -1.84, 7.97], [-1.21, -3.64, 8.56], [-2.79, -4.47, 9.12], [2.74, -6.97, 9.52], [-0.31, -3.38, 10.06], [0.32, -5.98, 10.47], [3.68, -7.03, 11.08], [4.37, -8.81, 11.06], [1.25, -4.25, 11.15], [-2.08, -5.22, 11.78], [-0.28, -1.33, 12.29], [0.28, -4.22, 12.65], [4.52, -6.73, 13.16], [-1.26, -1.36, 13.81], [-1.95, -3.14, 13.81], [-1.26, -4.93, 13.82], [2.08, -5.95, 14.46], [0.28, -2.07, 14.97], [-0.28, -4.94, 15.33], [5.22, -7.45, 15.84], [3.69, -8.47, 16.48], [-2.92, -3.86, 16.49], [1.26, -5.65, 16.49], [2.79, -6.67, 17.14], [-0.28, -2.79, 17.65], [0.28, -5.66, 18.0], [4.52, -8.17, 18.51], [-1.26, -2.8, 19.16], [-1.95, -4.58, 19.17], [-1.26, -6.37, 19.17], [-0.35, -1.0, 19.82], [0.26, -3.52, 20.35], [-0.27, -6.38, 20.68], [-2.08, -2.51, 21.2], [1.23, -3.48, 21.86], [1.94, -5.28, 21.9], [6.14, -7.05, 21.85], [0.35, -1.69, 22.48], [-0.23, -4.24, 23.13], [5.18, -7.08, 23.39], [-2.76, -3.21, 23.88], [-1.25, -4.0, 24.6], [-1.76, -5.9, 24.75], [3.71, -7.7, 24.66], [-0.17, -2.51, 25.18], [4.63, -8.03, 26.11], [-0.2, -12.45, 6.82], [4.71, -4.96, 7.77], [6.17, -6.31, 8.22], [-4.03, -8.23, 7.97], [3.66, -3.64, 8.56], [2.08, -4.47, 9.12], [0.31, -0.59, 9.52], [-2.74, -9.77, 10.06], [5.19, -5.98, 10.47], [-6.05, -7.03, 11.08], [1.93, -2.42, 11.06], [-1.18, -10.63, 11.15], [2.78, -5.22, 11.78], [-2.71, -7.72, 12.29], [-2.16, -10.6, 12.65], [-5.22, -6.73, 13.16], [-3.69, -7.75, 13.81], [2.92, -3.14, 13.81], [3.61, -4.93, 13.82], [-0.35, -12.33, 14.46], [-2.16, -8.46, 14.97], [4.59, -4.94, 15.33], [-4.52, -7.45, 15.84], [1.26, -2.08, 16.48], [1.95, -3.86, 16.49], [6.13, -5.65, 16.49], [-6.95, -6.67, 17.14], [-2.71, -9.18, 17.65], [5.14, -5.66, 18.0], [-5.22, -8.17, 18.51], [-3.69, -9.19, 19.16], [2.92, -4.58, 19.17], [3.61, -6.37, 19.17], [-2.79, -7.39, 19.82], [-2.17, -9.9, 20.35], [4.59, -6.38, 20.69], [2.77, -2.5, 21.21], [-1.2, -9.86, 21.86], [-0.49, -11.66, 21.87], [-3.59, -7.05, 21.85], [-2.08, -8.08, 22.48], [4.63, -4.24, 23.11], [-4.54, -7.07, 23.4], [2.11, -3.19, 23.9], [3.64, -3.95, 24.59], [3.26, -5.85, 25.0], [1.24, -1.27, 24.6], [-2.64, -8.83, 25.13], [-5.2, -7.63, 26.12], [-2.63, -6.06, 6.82], [-5.02, -4.96, 7.77], [-3.57, -6.31, 8.22], [0.84, -8.23, 7.97], [1.22, -10.02, 8.56], [-0.36, -10.86, 9.12], [-2.13, -6.97, 9.52], [2.13, -9.77, 10.06], [-4.55, -5.98, 10.47], [-1.18, -7.03, 11.08], [-0.5, -8.81, 11.06], [-3.62, -4.25, 11.15], [0.35, -11.6, 11.78], [2.15, -7.72, 12.29], [-4.59, -4.22, 12.65], [-0.35, -6.73, 13.16], [1.18, -7.75, 13.81], [0.49, -9.53, 13.81], [1.18, -11.31, 13.82], [-2.79, -5.95, 14.46], [2.71, -8.46, 14.97], [-5.14, -4.94, 15.33], [0.35, -7.45, 15.84], [-1.18, -8.47, 16.48], [-0.49, -10.25, 16.49], [-3.61, -5.65, 16.49], [-2.08, -6.67, 17.14], [2.16, -9.18, 17.65], [-4.59, -5.66, 18.0], [-0.35, -8.17, 18.51], [1.18, -9.19, 19.16], [0.49, -10.97, 19.17], [-6.13, -6.37, 19.17], [2.08, -7.39, 19.82], [2.7, -9.9, 20.33], [-5.15, -6.38, 20.68], [0.35, -8.9, 21.21], [-3.61, -3.47, 21.83], [-2.93, -5.28, 21.87], [1.29, -7.06, 21.83], [2.81, -8.09, 22.47], [2.2, -10.64, 23.08], [0.37, -7.08, 23.39], [-0.3, -9.56, 23.88], [1.24, -10.4, 24.55], [0.56, -12.26, 24.7], [-1.12, -7.7, 24.6], [2.13, -8.72, 25.03], [-0.3, -7.81, 26.13], [2.12, -5.81, 44.38], [-1.5, -7.76, 44.38], [0.31, -9.97, 43.68], [3.96, -3.59, 43.67], [2.15, -6.75, 43.69], [5.77, -6.82, 43.69], [2.19, -7.7, 42.98], [5.75, -5.86, 42.99], [-1.54, -9.11, 41.4], [2.17, -4.45, 41.4], [3.97, -6.78, 40.6], [0.31, -0.4, 40.71], [-1.39, -9.9, 40.54], [2.02, -3.67, 40.54], [-1.23, -10.69, 39.69], [1.87, -2.89, 39.68], [1.86, -6.08, 38.33], [-1.23, -7.49, 38.34], [0.31, -9.98, 37.35], [3.96, -3.6, 37.52], [2.14, -6.79, 37.43], [5.8, -6.78, 37.43], [2.42, -7.5, 36.53], [5.52, -6.08, 36.53], [-1.79, -9.27, 35.18], [2.42, -4.3, 35.19], [3.96, -6.79, 34.2], [0.31, -0.4, 34.37], [-1.51, -9.98, 34.28], [2.14, -3.59, 34.28], [-1.23, -10.69, 33.38], [1.87, -2.89, 33.38], [2.1, -5.9, 32.01], [-1.48, -7.64, 31.96], [0.35, -10.05, 31.0], [3.96, -3.52, 31.09], [2.28, -6.76, 31.23], [5.81, -6.8, 31.2], [2.46, -7.6, 30.43], [5.77, -5.94, 30.4], [-1.51, -9.19, 28.82], [1.9, -4.42, 28.74], [4.07, -6.46, 28.1], [0.15, -0.67, 27.89], [-1.3, -10.03, 28.02], [2.45, -4.09, 27.76], [-1.09, -10.87, 27.23], [3.06, -3.78, 26.81], [-5.18, -5.81, 44.38], [-1.5, -1.38, 44.38], [0.31, -3.59, 43.68], [-3.34, -3.59, 43.67], [-5.15, -6.75, 43.69], [-1.53, -6.82, 43.69], [-5.12, -7.7, 42.98], [-1.55, -5.86, 42.99], [-1.54, -2.72, 41.4], [2.17, -10.84, 41.4], [-3.34, -6.78, 40.6], [0.31, -6.79, 40.71], [-1.39, -3.52, 40.54], [2.02, -10.05, 40.54], [-1.23, -4.31, 39.69], [1.87, -9.27, 39.68], [-5.45, -6.08, 38.33], [-1.23, -1.1, 38.34], [0.31, -3.6, 37.35], [-3.34, -3.6, 37.52], [-5.16, -6.79, 37.43], [-1.51, -6.78, 37.43], [-4.88, -7.5, 36.53], [-1.79, -6.08, 36.53], [-1.79, -2.88, 35.18], [-4.88, -4.3, 35.19], [-3.34, -6.79, 34.2], [0.31, -6.79, 34.37], [-1.51, -3.59, 34.28], [2.14, -9.97, 34.28], [-1.23, -4.31, 33.38], [1.87, -9.27, 33.38], [-5.18, -6.0, 31.92], [5.83, -7.65, 32.01], [0.28, -3.56, 31.02], [-3.35, -3.68, 31.06], [-5.18, -6.82, 31.07], [-1.53, -6.8, 31.14], [-5.19, -7.65, 30.24], [-1.59, -5.97, 30.31], [-1.61, -2.92, 28.71], [-5.17, -4.62, 28.74], [-3.02, -6.92, 27.47], [0.45, -6.93, 28.42], [-1.5, -3.61, 27.78], [-5.14, -4.57, 27.58], [-1.38, -4.35, 26.87], [-5.07, -4.58, 26.41]], "relaxed_positions_A": [[2.24, -6.06, 6.82], [-0.16, -4.96, 7.77], [1.3, -6.31, 8.22], [-1.6, -1.84, 7.97], [-1.21, -3.64, 8.56], [-2.79, -4.47, 9.12], [2.74, -6.97, 9.52], [-0.31, -3.38, 10.06], [0.32, -5.98, 10.47], [3.68, -7.03, 11.08], [4.37, -8.81, 11.06], [1.25, -4.25, 11.15], [-2.08, -5.22, 11.78], [-0.28, -1.33, 12.29], [0.28, -4.22, 12.65], [4.52, -6.73, 13.16], [-1.26, -1.36, 13.81], [-1.95, -3.14, 13.81], [-1.26, -4.93, 13.82], [2.08, -5.95, 14.46], [0.28, -2.07, 14.97], [-0.28, -4.94, 15.33], [5.22, -7.45, 15.84], [3.69, -8.47, 16.48], [-2.92, -3.86, 16.49], [1.26, -5.65, 16.49], [2.79, -6.67, 17.14], [-0.28, -2.79, 17.65], [0.28, -5.66, 18.0], [4.52, -8.17, 18.51], [-1.26, -2.8, 19.16], [-1.95, -4.58, 19.17], [-1.26, -6.37, 19.17], [-0.35, -1.0, 19.82], [0.26, -3.54, 20.34], [-0.27, -6.38, 20.68], [-2.08, -2.51, 21.19], [1.24, -3.51, 21.85], [1.96, -5.3, 21.88], [6.14, -7.07, 21.85], [0.35, -1.73, 22.47], [-0.23, -4.28, 23.12], [5.18, -7.11, 23.39], [-2.78, -3.24, 23.84], [-1.26, -4.03, 24.58], [-1.78, -5.92, 24.74], [3.69, -7.74, 24.64], [-0.2, -2.52, 25.14], [4.61, -8.08, 26.09], [-0.2, -12.45, 6.82], [4.71, -4.96, 7.77], [6.17, -6.31, 8.22], [-4.03, -8.23, 7.97], [3.66, -3.64, 8.56], [2.08, -4.47, 9.12], [0.31, -0.59, 9.52], [-2.74, -9.77, 10.06], [5.19, -5.98, 10.47], [-6.05, -7.03, 11.08], [1.93, -2.42, 11.06], [-1.18, -10.63, 11.15], [2.78, -5.22, 11.78], [-2.71, -7.72, 12.29], [-2.16, -10.6, 12.65], [-5.22, -6.73, 13.16], [-3.69, -7.75, 13.81], [2.92, -3.14, 13.81], [3.61, -4.93, 13.82], [-0.35, -12.33, 14.46], [-2.16, -8.46, 14.97], [4.59, -4.94, 15.33], [-4.52, -7.45, 15.84], [1.26, -2.08, 16.48], [1.95, -3.86, 16.49], [6.13, -5.65, 16.49], [-6.95, -6.67, 17.14], [-2.71, -9.18, 17.65], [5.14, -5.66, 18.0], [-5.22, -8.17, 18.51], [-3.69, -9.19, 19.16], [2.92, -4.58, 19.17], [3.61, -6.37, 19.17], [-2.79, -7.39, 19.82], [-2.17, -9.91, 20.34], [4.59, -6.39, 20.68], [2.77, -2.52, 21.2], [-1.19, -9.89, 21.85], [-0.48, -11.68, 21.85], [-3.59, -7.08, 21.85], [-2.08, -8.09, 22.47], [4.62, -4.26, 23.08], [-4.55, -7.09, 23.39], [2.11, -3.22, 23.88], [3.64, -3.99, 24.57], [3.26, -5.89, 24.95], [1.22, -1.31, 24.59], [-2.65, -8.87, 25.12], [-5.21, -7.71, 26.1], [-2.63, -6.06, 6.82], [-5.02, -4.96, 7.77], [-3.57, -6.31, 8.22], [0.84, -8.23, 7.97], [1.22, -10.02, 8.56], [-0.36, -10.86, 9.12], [-2.13, -6.97, 9.52], [2.13, -9.77, 10.06], [-4.55, -5.98, 10.47], [-1.18, -7.03, 11.08], [-0.5, -8.81, 11.06], [-3.62, -4.25, 11.15], [0.35, -11.6, 11.78], [2.15, -7.72, 12.29], [-4.59, -4.22, 12.65], [-0.35, -6.73, 13.16], [1.18, -7.75, 13.81], [0.49, -9.53, 13.81], [1.18, -11.31, 13.82], [-2.79, -5.95, 14.46], [2.71, -8.46, 14.97], [-5.14, -4.94, 15.33], [0.35, -7.45, 15.84], [-1.18, -8.47, 16.48], [-0.49, -10.25, 16.49], [-3.61, -5.65, 16.49], [-2.08, -6.67, 17.14], [2.16, -9.18, 17.65], [-4.59, -5.66, 18.0], [-0.35, -8.17, 18.51], [1.18, -9.19, 19.16], [0.49, -10.97, 19.17], [-6.13, -6.37, 19.17], [2.08, -7.39, 19.82], [2.7, -9.91, 20.32], [-5.14, -6.39, 20.68], [0.35, -8.9, 21.2], [-3.61, -3.5, 21.82], [-2.91, -5.3, 21.85], [1.29, -7.08, 21.84], [2.8, -8.11, 22.46], [2.2, -10.69, 23.06], [0.35, -7.08, 23.4], [-0.32, -9.6, 23.87], [1.23, -10.44, 24.53], [0.54, -12.3, 24.67], [-1.13, -7.73, 24.6], [2.13, -8.8, 25.04], [-0.3, -7.84, 26.13], [2.14, -5.73, 44.33], [-1.48, -7.69, 44.32], [0.33, -9.9, 43.62], [3.98, -3.52, 43.62], [2.17, -6.67, 43.63], [5.79, -6.74, 43.64], [2.2, -7.62, 42.92], [5.77, -5.79, 42.93], [-1.52, -9.03, 41.34], [2.19, -4.38, 41.35], [3.99, -6.71, 40.54], [0.33, -0.32, 40.65], [-1.37, -9.82, 40.49], [2.04, -3.59, 40.49], [-1.21, -10.61, 39.63], [1.88, -2.81, 39.63], [1.88, -6.0, 38.28], [-1.21, -7.41, 38.29], [0.33, -9.9, 37.3], [3.98, -3.52, 37.47], [2.16, -6.71, 37.38], [5.82, -6.71, 37.38], [2.44, -7.42, 36.48], [5.54, -6.0, 36.48], [-1.78, -9.19, 35.13], [2.44, -4.22, 35.13], [3.98, -6.71, 34.14], [0.33, -0.33, 34.32], [-1.49, -9.9, 34.23], [2.16, -3.51, 34.23], [-1.21, -10.61, 33.33], [1.88, -2.81, 33.32], [2.11, -5.82, 31.98], [-1.45, -7.54, 31.92], [0.36, -9.92, 30.96], [3.98, -3.45, 31.11], [2.26, -6.68, 31.19], [5.86, -6.73, 31.16], [2.41, -7.53, 30.4], [5.87, -5.88, 30.35], [-1.55, -9.16, 28.77], [2.01, -4.31, 28.84], [4.11, -6.5, 28.12], [0.27, -0.52, 27.91], [-1.31, -10.0, 27.97], [2.5, -4.08, 27.79], [-1.07, -10.84, 27.19], [3.03, -3.89, 26.78], [-5.16, -5.73, 44.33], [-1.48, -1.3, 44.32], [0.33, -3.51, 43.62], [-3.32, -3.52, 43.62], [-5.13, -6.67, 43.63], [-1.51, -6.74, 43.64], [-5.1, -7.62, 42.92], [-1.53, -5.79, 42.93], [-1.52, -2.65, 41.34], [2.19, -10.76, 41.35], [-3.32, -6.71, 40.54], [0.33, -6.71, 40.65], [-1.37, -3.44, 40.49], [2.04, -9.98, 40.49], [-1.21, -4.23, 39.63], [1.88, -9.19, 39.63], [-5.43, -6.0, 38.28], [-1.21, -1.03, 38.29], [0.33, -3.52, 37.3], [-3.32, -3.52, 37.47], [-5.14, -6.71, 37.38], [-1.49, -6.71, 37.38], [-4.86, -7.42, 36.48], [-1.77, -6.0, 36.48], [-1.78, -2.81, 35.13], [-4.86, -4.22, 35.13], [-3.32, -6.71, 34.14], [0.33, -6.71, 34.32], [-1.49, -3.52, 34.23], [2.16, -9.9, 34.23], [-1.21, -4.23, 33.33], [1.88, -9.19, 33.32], [-5.17, -5.91, 31.9], [5.85, -7.59, 31.97], [0.31, -3.48, 31.0], [-3.32, -3.56, 31.09], [-5.13, -6.71, 31.03], [-1.55, -6.71, 31.09], [-5.1, -7.51, 30.16], [-1.65, -5.88, 30.26], [-1.47, -2.85, 28.64], [-5.08, -4.11, 28.68], [-3.08, -6.92, 27.5], [0.41, -6.78, 28.38], [-1.38, -3.6, 27.75], [-5.1, -4.35, 27.55], [-1.31, -4.39, 26.88], [-5.1, -4.7, 26.42]], "largest_force_eV_per_A": 0.059}, "notes_on_the_results": {"warnings": ["Alone, the slab of RbN₃ carries a field, by which its bare levels were moved 0.12 eV.", "The joined cell has rearranged, moving an atom of N in RbN₃ by 2.0 Å, and another search could end elsewhere.", "In the joined cell, through much of the slab of RbN₃, some distances between neighbours have changed by about 0.3 Å beyond any strain, so it may no longer have the structure that is named."]}, "run_times": ["structure search with the learned potential PET-MAD and D3 (243 atoms): 802 s on 16 vCPUs (Intel Xeon).", "r²SCAN+rVV10 potentials and edges of a bulk crystal in our DFT code, 2 runs (8 to 14 atoms): 7 to 8 s each on 16 vCPUs (AMD EPYC, Intel Xeon).", "HSE06 band edges of a bulk crystal in our DFT code, 2 runs (8 to 14 atoms): 7 to 19 s each on 16 vCPUs (AMD EPYC, Intel Xeon).", "r²SCAN+rVV10 relaxation of a slab in our DFT code, 3 runs (96 to 243 atoms): 47 to 2,085 s each on 16 vCPUs (AMD EPYC).", "r²SCAN+rVV10 single point of a slab in our DFT code, 3 runs (96 to 243 atoms): 21 to 166 s each on 16 vCPUs (AMD EPYC, Intel Xeon)."]}